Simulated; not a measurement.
{"formula": "Cs2PS5", "space_group": "P-1", "property": "relaxed structure and formation energy", "method": {"name": "r²SCAN+rVV10", "program": "dft"}, "notes": ["A learned potential took the relaxation's first steps, and DFT finished it. No distortion of lower symmetry was looked for, except any that an order of spins or orbitals brings, so the crystal may be unstable against one.", "The hull is built from a list of measured and predicted phases of these elements, in the same method. Most of those were relaxed by a learned potential and then loosely by DFT, which in a few left the potential's cell as it was.", "A label such as Cs1 counts that element's sites, in the structure's order.", "The formation energy is relative to bcc Cs, black P (measured enthalpies usually start from red P or else from white P, which lies higher) and orthorhombic S₈.", "Our list of phases has no other structure of this formula, so none was compared.", "The gap in r²SCAN+rVV10 is typically 20 to 30% too narrow, by our tests."], "values": {"formation_energy_eV_per_atom": -0.914, "energy_above_hull_meV_per_atom": 0, "cohesive_energy_eV_per_atom": 3.48, "band_gap_eV": 2.45, "gap_is_direct": false, "least_direct_gap_eV": 2.48, "density_g_per_cm3": 3.11, "volume_Å3_per_atom": 30.55, "magnetic_order": "none", "dimensions_of_bonding": 3, "is_polar": false, "nearest_neighbours_Å": {"P–S": 2.0, "S–S": 2.01, "Cs–S": 3.48}, "neighbours": {"Cs1": "10 S at 3.56 to 4.15 Å [1 more S at 4.50 Å]", "Cs2": "9 S at 3.48 to 3.93 Å", "P": "4 S (2 at 2.00, 1 at 2.03 and 1 at 2.21 Å)", "S1": "1 P at 2.00 Å and 5 Cs at 3.58 to 4.15 Å", "S2": "1 P at 2.03 Å and 5 Cs at 3.55 to 3.67 Å", "S3": "1 P at 2.00 Å and 4 Cs at 3.48 to 3.69 Å", "S4": "2 S at 2.01 and 2.17 Å (103° apart) and 2 Cs at 3.62 and 3.70 Å", "S5": "1 S at 2.01 Å, 1 P at 2.21 Å (S–S–P 108°) and 3 Cs (1 at 3.58, 1 at 3.66 and 1 at 3.84 Å)"}, "shortest_distances_of_other_pairs_Å": {"Cs–P": 4.02}, "lowest_mixture_of_other_formulas": [{"formula": "Cs4P2S9", "space_group": "C2/c", "share_of_atoms": 0.938, "formation_energy_eV_per_atom": -0.973, "structure_is_by_analogy": true}, {"formula": "S", "share_of_atoms": 0.062}], "energy_above_that_mixture_meV_per_atom": -2}, "structure": {"cell": {"a": 7.073, "b": 7.157, "c": 9.692, "alpha": 87.45, "beta": 87.64, "gamma": 86.48}, "sites": [["Cs", "2i", 0.1903, 0.3472, 0.3553], ["Cs", "2i", 0.2268, 0.7812, 0.9717], ["P", "2i", 0.2529, 0.2857, 0.7755], ["S", "2i", 0.0292, 0.1664, 0.7042], ["S", "2i", 0.2669, 0.28, 0.984], ["S", "2i", 0.311, 0.5269, 0.6751], ["S", "2i", 0.4152, 0.8966, 0.4575], ["S", "2i", 0.4947, 0.908, 0.2554]], "relaxed_in": "r²SCAN+rVV10", "before_relaxation": {"source": "a guess, made by putting other elements into another crystal's structure, and relaxing or resizing it with learned potentials", "space_group": "P-1", "cell": {"a": 7.194, "b": 7.318, "c": 9.835, "alpha": 86.88, "beta": 86.81, "gamma": 85.03}, "sites": [["Cs", "2i", 0.1906, 0.3452, 0.3616], ["Cs", "2i", 0.2317, 0.7793, 0.9736], ["P", "2i", 0.2541, 0.2863, 0.7749], ["S", "2i", 0.0324, 0.1776, 0.7067], ["S", "2i", 0.2668, 0.276, 0.9803], ["S", "2i", 0.3103, 0.5239, 0.677], ["S", "2i", 0.4196, 0.8992, 0.4594], ["S", "2i", 0.498, 0.9086, 0.2581]]}}, "notes_on_the_results": {"notes": ["The relaxed crystal is itself among the listed phases, one built by analogy with a form of Cs₂PSe₅.", "No moments survive from a start with parallel spins.", "The band gap is indirect, from the zone-boundary point k = (0.5, 0, 0.5) to Γ. The least direct gap lies at the zone-boundary point k = (0, 0, 0.5). Here k is in the reciprocal axes of the conventional cell."], "on_the_method": {"known_error": "On compounds with a large volume per atom in our tests, it missed measured formation enthalpies by 0.06 eV per atom and volumes by 1.7% on average. Its competing phases and elements may have used any of our builds. Put on one zero, their energies agreed within 0.13 meV per atom in nine of ten, but about one magnetic run in fifty ended in another state."}}, "run_times": {"relaxation_and_ground_state": ["The learned potential PET-MAD, first guess at the structure, which DFT may not use (16 atoms): 16 s on 4 vCPUs (AMD EPYC).", "r²SCAN+rVV10 single point, 2 runs (16 atoms): 6 s (24 k-points, spin-polarised) and 6 s (90 k-points) on 16 vCPUs (AMD EPYC).", "r²SCAN+rVV10 relaxation (16 atoms, 24 k-points, 8 steps): 10 s on 16 vCPUs (AMD EPYC).", "r²SCAN+rVV10 single point with band energies, 3 runs (16 atoms, 24 k-points): from 5 s (bands at 15 k-points) to 16 s (bands at 52 k-points) on 16 vCPUs, summing to 29 s.", "Together these used 15 vCPU-minutes."]}}